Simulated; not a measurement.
{"material": "Amm2 BaTiO₃(100) on P4mm PbTiO₃(100)", "family": "junctions of semiconductors and insulators", "design": {"substrate": "PbTiO3", "film": "BaTiO3 Amm2", "fit": 1}, "method": "One abrupt interface between two stoichiometric slabs in vacuum, at 0 K, with the film strained to the substrate. Indices are on the axes of each space group's standard setting. Each crystal was relaxed beforehand in r²SCAN+rVV10 in VASP. The learned potential PET-MAD ranked its faces and endings, and with D3 chose the arrangement, and but for magnetic metals and some other magnets set the film's thinning and inner displacements and each slab's far face, which DFT holds as they are. r²SCAN+rVV10 in our DFT code (PAW, 480 eV, dipole correction) relaxed up to 6 Å on each side of the interface, and the same atoms of each slab alone, for up to three pairs of endings. The values are those of the pair with the highest work of separation less the cost of its two cuts, which is the potential's less what the bare slabs gain in DFT. Band edges are those of the unstrained bulk crystals in HSE06, plus any spin–orbit shift from r²SCAN in VASP, lined up by the atoms' potentials in each slab's middle, and followed to the interface along any field there.", "check_against_measurements": {"summary": "The valence offsets were compared with published measurements on 103 pairs, whatever face was measured, and the conduction offsets on 40, many of them derived from measured gaps. They were 0.91 and 0.93 eV off (root mean square). Half of the valence offsets were within 0.38 eV, but 19 missed by over 1 eV, and the worst by 3.9 eV. Sorted afterwards, those with a face that is said to be made neutral by a partly filled plane, or with a warning of a field, did no better than predicting no change, and those with a gap of over 6 eV were about 1.2 eV off. The work and the dipole are unchecked. About a fifth of the library was added after this comparison: most of its magnets, ordered alloys and semimetals, every crystal of over 24 atoms, and those with Pr, Nd or a noble gas.", "properties": {"valence offset": {"bar": "missed, with a mean error in a change of 0.92 eV, against a bar of 0.35 and 1.76 for predicting no change", "least_change_taken_as_resolved": "0.95 eV"}, "conduction offset": {"bar": "missed, with a mean error in a change of 0.70 eV, against a bar of 0.35 and 1.42 for predicting no change", "least_change_taken_as_resolved": "0.95 eV"}}}, "warnings": ["Nothing tests how far the two crystals would react in time, or whether this interface could be grown. Other faces, endings or oxygen contents can give very different values."], "caution": "Some of these results are doubtful; see the notes after them.", "substrate": {"formula": "PbTiO3", "space_group": "P4mm", "lattice_lengths_A": [3.895, 3.895, 4.133], "face": "(100)", "cells_in_the_ending": 1, "outer_planes_before_relaxing": "TiO₂, PbO at 1.9 Å", "on_the_relaxed_bare_face": "each element's outermost atom lies at a depth of 0.0 Å for O, 0.2 Å for Ti and 1.8 Å for Pb", "hse06_gap_eV": 2.86, "r2scan_rvv10_gap_without_spin_orbit_coupling_eV": 2.0, "spin_orbit_coupling_included": true, "bare_ionisation_energy_eV": 6.12, "bare_electron_affinity_eV": 3.27}, "film": {"formula": "BaTiO3", "space_group": "Amm2", "lattice_lengths_A": [3.972, 5.668, 5.683], "face": "(100)", "cells_in_the_ending": 1, "outer_planes_before_relaxing": "BaO, TiO₂ at 2.0 Å", "on_the_relaxed_bare_face": "each element's outermost atom lies at a depth of 0.0 Å for O, 0.0 Å for Ba and 1.9 Å for Ti", "note": "The lattice lengths are the unstrained crystal's, and the bare levels the strained film's.", "hse06_gap_eV": 3.52, "r2scan_rvv10_gap_without_spin_orbit_coupling_eV": 2.44, "spin_orbit_coupling_included": true, "bare_ionisation_energy_eV": 4.03, "bare_electron_affinity_eV": 0.51}, "fit": "1 cell of BaTiO₃(100) on 1 of PbTiO₃(100), with [01-1] along [010], in 16.1 Å² and 50 atoms; the film is strained by +3.0% and −2.9% in the plane and +0.5% along its normal", "values": {"valence_offset_eV": -1.09, "conduction_offset_eV": -0.44, "work_of_separation_J_per_m2": 2.63, "shortest_distance_across_A": 1.99, "interface_dipole_eV": -3.19, "alignment": "staggered (type II), with the lower conduction edge in BaTiO₃ and the higher valence edge in PbTiO₃"}, "standard_errors": {"work_of_separation_J_per_m2": 0.07, "valence_offset_eV": 0.01, "conduction_offset_eV": 0.01, "interface_dipole_eV": 1.8, "shortest_distance_across_A": 0.01}, "definitions": {"valence_offset_eV": "The film's valence edge less the substrate's.", "conduction_offset_eV": "The film's conduction edge less the substrate's.", "work_of_separation_J_per_m2": "The energy to part the interface into two relaxed slabs, with the film still strained.", "shortest_distance_across_A": "The shortest distance between an atom of the substrate and one of the film.", "interface_dipole_eV": "How far joining raises the film's levels against the substrate's, from where a common vacuum level puts them.", "standard_errors": "Rough allowances for tied endings, a field in a slab, charge in r²SCAN's bands or a semimetal's gap on the k-mesh. They aren't statistical, and leave out the method's own error."}, "search": ["the learned potential PET-MAD, with D3's dispersion, relaxed 64 placings of 4 pairs of endings, and has a work of separation of 2.63 J/m² for this one", "PbTiO₃ ends, before relaxing and in one cell of its face, in TiO₂, PbO at 1.9 Å", "BaTiO₃ ends, before relaxing and in one cell of its face, in BaO, TiO₂ at 2.0 Å"], "other_endings": ["in the same DFT with BaTiO₃ ending in TiO₂, BaO at 2.0 Å, which ranks 0.15 J/m² behind: valence offset −1.12 eV, conduction offset −0.46 eV, dipole +0.40 eV and work of separation 2.48 J/m², with a bare ionisation energy of 7.65 eV for BaTiO₃ and Ti–O nearest across (its joined cell's furthest atom, of O, moved 0.18 Å; less sure, for a field in a slab)", "in the same DFT with PbTiO₃ ending in PbO, TiO₂ at 1.9 Å and BaTiO₃ ending in TiO₂, BaO at 2.0 Å, which ranks 0.47 J/m² behind: valence offset −1.01 eV, conduction offset −0.35 eV, dipole +1.51 eV and work of separation 2.17 J/m², with a bare ionisation energy of 5.13 eV for PbTiO₃, a bare ionisation energy of 7.65 eV for BaTiO₃ and Ti–O nearest across (its joined cell's furthest atom, of Ti, moved 0.04 Å; less sure, for a field in a slab)", "another pair of endings ties with the first, in this ranking or in the potential's alone, so its values could have come first"], "bonding": "shortest distance across 1.99 Å (O–Ti, the film's atom first); contacts within 1.17 times their covalent radii and 0.7 Å of both atoms' shortest: O–Ti 6.2 per nm² at 1.99 Å, Ba–O 24.8 per nm² at 2.76–2.99 Å", "structure": {"cell_A": [[3.895, 0.0, 0.0], [0.0, 4.133, 0.0], [0.0, 0.0, 51.2]], "symbols": "Pb O Ti O O Pb O Ti O O Pb O Ti O O Pb O Ti O O Pb O Ti O O Ti O O Ba O Ti O O Ba O Ti O O Ba O Ti O O Ba O Ti O O Ba O", "substrate_atoms": 25, "positions_from_the_learned_potential_A": [[0.01, 3.96, 6.9], [1.95, 2.58, 6.89], [1.95, 2.21, 8.74], [1.94, 0.44, 8.75], [3.89, 2.58, 8.77], [0.01, 4.12, 10.77], [1.94, 2.56, 10.74], [1.95, 2.23, 12.68], [1.95, 0.44, 12.68], [0.0, 2.54, 12.68], [0.0, 0.02, 14.63], [1.95, 2.54, 14.63], [1.95, 2.23, 16.57], [1.95, 0.44, 16.57], [0.0, 2.54, 16.57], [0.0, 0.02, 18.52], [1.95, 2.54, 18.52], [1.95, 2.22, 20.47], [1.95, 0.45, 20.46], [0.0, 2.55, 20.46], [0.0, 4.13, 22.41], [1.95, 2.55, 22.4], [1.95, 2.24, 24.36], [1.95, 0.45, 24.36], [0.0, 2.49, 24.34], [1.96, 2.27, 44.14], [3.88, 2.5, 44.31], [1.94, 0.51, 44.23], [0.0, 0.28, 42.35], [1.95, 2.43, 42.27], [1.95, 2.26, 40.25], [3.89, 2.46, 40.28], [1.95, 0.45, 40.27], [0.0, 0.27, 38.29], [1.95, 2.42, 38.29], [1.97, 2.26, 36.29], [3.89, 2.47, 36.29], [1.93, 0.44, 36.29], [0.0, 0.27, 34.3], [1.95, 2.42, 34.3], [1.97, 2.26, 32.3], [3.89, 2.47, 32.3], [1.93, 0.44, 32.3], [0.0, 0.27, 30.31], [1.95, 2.42, 30.31], [1.96, 2.26, 28.33], [3.89, 2.45, 28.32], [1.95, 0.44, 28.32], [0.0, 0.26, 26.33], [1.95, 2.42, 26.33]], "relaxed_positions_A": [[0.01, 3.96, 6.9], [1.95, 2.58, 6.89], [1.95, 2.21, 8.74], [1.94, 0.44, 8.75], [3.89, 2.58, 8.77], [0.01, 4.12, 10.77], [1.94, 2.56, 10.74], [1.95, 2.23, 12.68], [1.95, 0.44, 12.68], [0.0, 2.54, 12.68], [0.0, 0.02, 14.63], [1.95, 2.54, 14.63], [1.95, 2.23, 16.57], [1.95, 0.44, 16.57], [0.0, 2.54, 16.57], [0.0, 0.02, 18.52], [1.95, 2.54, 18.52], [1.95, 2.23, 20.46], [1.95, 0.45, 20.46], [0.0, 2.55, 20.46], [0.0, 4.13, 22.4], [1.95, 2.55, 22.41], [1.95, 2.24, 24.36], [1.95, 0.45, 24.36], [0.0, 2.49, 24.35], [1.96, 2.27, 44.15], [3.88, 2.5, 44.31], [1.94, 0.51, 44.23], [0.0, 0.28, 42.35], [1.95, 2.43, 42.27], [1.95, 2.26, 40.26], [3.89, 2.46, 40.28], [1.95, 0.45, 40.28], [0.0, 0.27, 38.29], [1.95, 2.42, 38.3], [1.97, 2.26, 36.29], [3.89, 2.47, 36.3], [1.93, 0.44, 36.3], [0.0, 0.27, 34.3], [1.95, 2.42, 34.31], [1.97, 2.26, 32.3], [3.89, 2.47, 32.31], [1.93, 0.44, 32.31], [0.0, 0.27, 30.32], [1.95, 2.42, 30.32], [1.95, 2.26, 28.33], [3.89, 2.45, 28.33], [1.95, 0.44, 28.33], [0.0, 0.27, 26.34], [1.95, 2.42, 26.34]], "largest_force_eV_per_A": 0.028}, "notes_on_the_results": {"warnings": ["The slab of BaTiO₃ carries a field, by which its levels are put 0.31 eV lower at the interface than in its middle. The values are less sure for that."]}, "run_times": ["structure search with the learned potential PET-MAD and D3 (50 atoms): 176 s on 16 vCPUs (AMD EPYC).", "r²SCAN+rVV10 potentials and edges of a bulk crystal in our DFT code, 2 runs (5 atoms): 4 to 17 s each on 16 vCPUs (AMD EPYC, Intel Xeon).", "HSE06 band edges of a bulk crystal in our DFT code, 2 runs (5 atoms): 10 to 19 s each on 16 vCPUs (AMD EPYC, Intel Xeon).", "r²SCAN+rVV10 relaxation of a slab in our DFT code, 7 runs (25 to 50 atoms): 29 to 121 s each on 16 vCPUs (AMD EPYC, Intel Xeon).", "r²SCAN+rVV10 single point of a slab in our DFT code, 7 runs (25 to 50 atoms): 10 to 56 s each on 16 vCPUs (AMD EPYC, Intel Xeon)."]}